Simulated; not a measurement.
{"series": "The Σ17 (410)[001] symmetric tilt boundary in fluorite crystals", "what_changes": "the crystal", "about": "These values are gathered from the members' own records, and the series may have further members that aren't given here. A pair of members is compared in the methods that have both. The methods disagree on it if two put it in opposite orders, each by more than any stated margin, and it's otherwise too close to tell if one is within that margin. Signs are counted likewise. A percentage is null where the mean size is within the margin. Agreement between methods doesn't show that they're right.", "quantities": [{"quantity": "the boundary's energy, in J/m²", "methods_and_checks": ["DFT at 0 K in the DFT code, on the lowest form that a search with potentials found, but for any that was set aside. r²SCAN relaxed it, and PBEsol and RPBE are single points, scaled to their own bulk volumes. The boundary has the crystal's own composition. The parted faces keep the boundary's repeat, with no larger reconstruction, and may keep part of the boundary. A larger repeat or a further search may find a weaker cut. Our energies of conducting compounds' boundaries have no lab check, as we found no usable measurement."], "members": [{"member": "CoSi2", "note": "So one of another composition may be lower. Few or none of the search's random starts led straight to this form, so a lower one may well exist.", "r²SCAN": 1.229, "PBEsol": 1.146, "RPBE": 1.016}, {"member": "NiSi2", "note": "Few or none of the search's random starts led straight to this form, so a lower one may well exist.", "r²SCAN": 1.1, "PBEsol": 1.102, "RPBE": 0.923}], "agreement": {"margin": 0.02, "all methods": {"on_each_member's_sign": {"agree": 2, "disagree": 0}, "on_each_pair's_order": {"agree": 1, "disagree": 0}}, "PBEsol against r²SCAN": {"on_each_member's_sign": {"agree": 2, "disagree": 0}, "on_each_pair's_order": {"agree": 1, "disagree": 0}, "mean_difference": -0.0405, "mean_absolute_difference_as_percent_of_the_mean_size": 3.6, "mean_absolute_difference_in_changes_between_members_as_percent_of_their_mean_size": 65.9}, "RPBE against r²SCAN": {"on_each_member's_sign": {"agree": 2, "disagree": 0}, "on_each_pair's_order": {"agree": 1, "disagree": 0}, "mean_difference": -0.195, "mean_absolute_difference_as_percent_of_the_mean_size": 16.7, "mean_absolute_difference_in_changes_between_members_as_percent_of_their_mean_size": 27.9}}}, {"quantity": "the work of separation, in J/m²", "methods_and_checks": ["DFT at 0 K in the DFT code, on the lowest form that a search with potentials found, but for any that was set aside. r²SCAN relaxed it, and PBEsol and RPBE are single points, scaled to their own bulk volumes. The boundary has the crystal's own composition. The parted faces keep the boundary's repeat, with no larger reconstruction, and may keep part of the boundary. A larger repeat or a further search may find a weaker cut. Our energies of conducting compounds' boundaries have no lab check, as we found no usable measurement."], "members": [{"member": "CoSi2", "note": "So one of another composition may be lower. Few or none of the search's random starts led straight to this form, so a lower one may well exist.", "r²SCAN": 3.36, "PBEsol": 3.59, "RPBE": 2.68}, {"member": "NiSi2", "note": "Few or none of the search's random starts led straight to this form, so a lower one may well exist.", "r²SCAN": 1.93, "PBEsol": 2.12, "RPBE": 1.41}], "agreement": {"margin": 0.04, "all methods": {"on_each_member's_sign": {"agree": 2, "disagree": 0}, "on_each_pair's_order": {"agree": 1, "disagree": 0}}, "PBEsol against r²SCAN": {"on_each_member's_sign": {"agree": 2, "disagree": 0}, "on_each_pair's_order": {"agree": 1, "disagree": 0}, "mean_difference": 0.21, "mean_absolute_difference_as_percent_of_the_mean_size": 7.9, "mean_absolute_difference_in_changes_between_members_as_percent_of_their_mean_size": 2.8}, "RPBE against r²SCAN": {"on_each_member's_sign": {"agree": 2, "disagree": 0}, "on_each_pair's_order": {"agree": 1, "disagree": 0}, "mean_difference": -0.6, "mean_absolute_difference_as_percent_of_the_mean_size": 22.7, "mean_absolute_difference_in_changes_between_members_as_percent_of_their_mean_size": 11.2}}}, {"quantity": "the excess volume, in Å³/Å²", "methods_and_checks": ["DFT at 0 K in the DFT code, on the lowest form that a search with potentials found, but for any that was set aside. r²SCAN relaxed it, and PBEsol and RPBE are single points, scaled to their own bulk volumes. The boundary has the crystal's own composition. The parted faces keep the boundary's repeat, with no larger reconstruction, and may keep part of the boundary. A larger repeat or a further search may find a weaker cut. Our energies of conducting compounds' boundaries have no lab check, as we found no usable measurement."], "members": [{"member": "CoSi2", "note": "So one of another composition may be lower. Few or none of the search's random starts led straight to this form, so a lower one may well exist.", "r²SCAN": 0.21}, {"member": "NiSi2", "note": "Few or none of the search's random starts led straight to this form, so a lower one may well exist.", "r²SCAN": 0.41}]}]}